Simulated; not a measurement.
{"formula": "NaMnS2", "space_group": "Pmn2_1", "property": "effective masses", "method": {"name": "r²SCAN without spin–orbit coupling or phonons, as the bare bands' conductivity masses, averaged over each edge's carriers at 300 K", "program": "The DFT code and BoltzTraP2 26.3.1", "known_error": "We have no test on magnets, whose masses depend strongly on the functional."}, "notes": ["A carrier's mass is the harmonic mean over directions.", "The distance to the next band is the least at one k-point, among the states within 0.1 eV of the edge.", "The masses are averaged over magnetic domains.", "The moments are held in their order, which a real crystal may have lost at 300 K. Another order, even of nearly the same energy, can halve or double a heavy mass.", "The remaining notes are on the crystal's structure and ground state.", "r²SCAN can choose the wrong magnetic order, or give one to a crystal that really has none."], "caution": "Some of these results are doubtful; see the notes after them.", "structure": {"cell": {"a": 3.44, "b": 7.659, "c": 5.774}, "sites": [["Na", "2a", 0, 0.1265, 0], ["Mn", "2a", 0, 0.6213, 0.0092], ["S", "2a", 0, 0.1698, 0.4937], ["S", "2a", 0, 0.5841, 0.4512]], "relaxed_in": "r²SCAN", "starting_structure": "a guess, made by putting other elements into another crystal's structure, and relaxing or resizing it with learned potentials"}, "values": {"electron_mass_mₑ": 1.0, "electron_masses_by_direction_mₑ": {"along a": 0.42, "along b": 2.0, "along c": 21}, "electron_density_of_states_mass_mₑ": 2.9, "effective_density_of_conduction_states_at_300_K_per_cm3": 1.3e+20, "distance_to_the_next_conduction_band_of_its_spin_eV": 0.0, "hole_mass_mₑ": 1.1, "hole_masses_by_direction_mₑ": {"along c": 0.51, "along a": 1.6, "along b": 18}, "hole_density_of_states_mass_mₑ": 2.9, "effective_density_of_valence_states_at_300_K_per_cm3": 1.2e+20, "distance_to_the_next_valence_band_of_its_spin_eV": 0.47}, "ground_state": {"method": "r²SCAN", "program": "dft", "energy_above_hull_meV_per_atom": 0, "magnetic_order": "antiferromagnetic"}, "notes_on_the_results": {"notes": ["The gap of these bands, 0.58 eV, is well under HSE06's, 1.24, but HSE06 can overstate the gaps of such compounds, so either may be the nearer.", "The real crystal may be a metal, without these band edges.", "The magnetic cell is twice as large as the crystal's primitive cell. That folds the bands, so the next band can be the same one, brought from another wavevector.", "The remaining notes are on the crystal's structure and ground state.", "Without a U, the gap in r²SCAN of a compound with moments on an open d shell can be several times too narrow."]}, "run_times": {"this_property": ["r²SCAN single point with band energies, 6 runs (16 atoms, 144 k-points, spin-polarised): from 8 s (bands at 1 k-point) to 90 s (bands at 320 k-points) on 16 vCPUs, summing to 4.5 min.", "BoltzTraP2, band interpolation and Boltzmann transport (16 atoms, 8 bands, 568 irreducible k-points): 8 s on 4 vCPUs (Intel Xeon).", "Together these used 73 vCPU-minutes."]}}